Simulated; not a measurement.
{"formula": "Y10RuGa3", "space_group": "P6_3/mmc", "property": "plasma frequency and Fermi velocity", "method": {"name": "r²SCAN", "program": "The DFT code and BoltzTraP2 26.3.1", "known_error": "In our tests on 28 metals, its plasma frequencies missed the measured ones by 13% in the median and were mostly too high, most of all in the magnets Fe and FeSn, at 1.7 and 2.6 times the measured."}, "notes": ["BoltzTraP2 interpolated the bands from 440 irreducible k-points. The sums over the Fermi surface are at 300 K, without spin–orbit coupling. The plasma frequency is Drude's, unscreened. All electrons are taken to have one mean free path λ, which isn't calculated. Correlations that make electrons heavier are left out."], "structure": {"cell": {"a": 9.671, "c": 9.335}, "sites": [["Y", "2a", 0, 0, 0], ["Y", "6h", 0.5404, 0.0808, 0.25], ["Y", "12k", 0.2078, 0.4156, 0.0592], ["Ru", "2c", "1/3", "2/3", 0.25], ["Ga", "6h", 0.8786, 0.7572, 0.25]], "relaxed_in": "r²SCAN", "starting_structure": "a guess, made by putting other elements into another crystal's structure, and relaxing or resizing it with learned potentials"}, "values": {"plasma_frequency_eV": 1.41, "rms_fermi_velocity_1e5_m_per_s": 1.5, "resistivity_times_mean_free_path_1e-16_ohm_m2": 41.1, "lowest_plasma_frequency_eV": 1.29, "highest_plasma_frequency_eV": 1.47, "resistivity_times_mean_free_path_along_best_axis_1e-16_ohm_m2": 38.5, "resistivity_times_mean_free_path_along_worst_axis_1e-16_ohm_m2": 47.4}, "ground_state": {"method": "r²SCAN", "program": "dft", "energy_above_hull_meV_per_atom": 39, "magnetic_order": "none"}, "notes_on_the_results": {"notes": ["The plasma frequency is 1.47 eV in the ab plane and 1.29 along c, with a root mean square of 1.41. On their own k-mesh, these sums have 0.92 states per eV and atom at the Fermi level.", "The resistivity times λ is 38.5 × 10⁻¹⁶ Ω m² in the ab plane and 47.4 along c, with a harmonic mean of 41.1."]}, "run_times": {"this_property": ["r²SCAN single point with band energies, 9 runs (28 atoms, 80 k-points): from 12 s (bands at 15 k-points) to 4.1 min (bands at 320 k-points) on 16 vCPUs, summing to 18 min.", "BoltzTraP2, band interpolation and Boltzmann transport, 5 runs (28 atoms, 14 bands): from 5 s (15 irreducible k-points) to 8 s (440 irreducible k-points) on 4 vCPUs (AMD EPYC), summing to 31 s.", "Together these used 4.9 vCPU-hours."]}}